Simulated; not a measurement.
{"formula": "Cs3AlS3", "space_group": "P2_1/c", "property": "orbital make-up of the electronic states", "method": {"name": "r²SCAN+rVV10, with Löwdin's projections of the states", "program": "our DFT code", "known_error": "In our tests on 61 crystals, our DFT code and VASP agreed within 0.05 eV on a centre and 1 point on a share nine times in ten, but another choice of orbitals often changes a share by 10 to 60% of itself, and typically moves a centre by 0.1 eV, or by 0.3 for an early metal's d and 0.7 for a metal's p."}, "notes": ["Our DFT code projects the states on free atoms' orbitals, made orthogonal by Löwdin's method, and our own script averages over energy, so counts and shares are approximate.", "A shell's centre is the mean energy of the middle 80% of its filled states, over all its element's atoms, and its marks are the means around their 10% and 90% points. Its count includes its share of the bonds, so a formally empty shell has one too.", "Energies are from the valence-band top, and states are counted down to −17 eV. A shell may have gaps between its marks, so its centre is a mean and needn't be a level. Weight in a distant band can pull a mark far out, and the centre too.", "The shares of the highest filled and the lowest empty state are means over any states that are degenerate with them. Those within 0.3 eV can differ, since a flatter band nearby can outweigh that state.", "The empty d shell of Cs isn't projected on, so the other atoms' shares take in part of that weight.", "These states are calculated without spin–orbit coupling, which would split Cs 5p.", "The remaining notes are on the crystal's structure and ground state.", "The gap in r²SCAN+rVV10 is typically 20 to 30% too narrow, by our tests."], "caution": "Some of these results are doubtful; see the notes after them.", "values": {"filled_shells": {"Cs 5p": {"electrons_per_atom": 5.9, "centre_eV": -8.01, "lower_mark_eV": -8.5, "upper_mark_eV": -7.6}, "Al 3p": {"electrons_per_atom": 1.7, "centre_eV": null, "lower_mark_eV": null, "upper_mark_eV": -1.5}, "S 3p": {"electrons_per_atom": 5.1, "centre_eV": -1.17, "lower_mark_eV": -3.4, "upper_mark_eV": -0.2}}, "shares_within_0.3_eV_of_the_valence_band_top_percent": {"S 3p": 94, "the rest": 5}, "shares_within_0.3_eV_of_the_conduction_band_bottom_percent": {"S 3p": 3, "Al 3p": 3, "the rest": 93}, "shares_of_the_highest_filled_state_percent": {"S 3p": 95, "the rest": 5}, "shares_of_the_lowest_empty_state_percent": {"S 3p": 1, "Al 3p": 1, "the rest": 99}}, "structure": {"cell": {"a": 8.186, "b": 13.3, "c": 10.622, "beta": 126.27}, "sites": [["Cs", "4e", 0.1085, 0.1356, 0.4913], ["Cs", "4e", 0.1417, 0.0798, 0.8808], ["Cs", "4e", 0.3661, 0.6873, 0.5748], ["Al", "4e", 0.4342, 0.0557, 0.3453], ["S", "4e", 0.1564, 0.152, 0.2017], ["S", "4e", 0.3726, 0.6035, 0.8936], ["S", "4e", 0.392, 0.5549, 0.2556]], "relaxed_in": "r²SCAN+rVV10", "starting_structure": "a guess, made by putting other elements into another crystal's structure, and relaxing or resizing it with learned potentials"}, "ground_state": {"method": "r²SCAN+rVV10", "program": "our DFT code", "energy_above_hull_meV_per_atom": 0, "magnetic_order": "none"}, "notes_on_the_results": {"notes": ["Part of Al 3p lies far down, among the s bands, which pull its lower mark down to −11.7 eV, and can pull its centre too, which comes out at −5.78 eV, so neither is given as a value.", "The highest energy at which Cs 5p holds most of the states is −7.52 eV, and the next band begins 3.20 eV above that.", "The rest of the states lies in shells that aren't named, such as most elements' outer s, or in no orbital, as between the atoms. At the conduction-band bottom it is so large that the named shells are a poor description. Most metals' empty p shells aren't projected on, so their neighbours' counts and shares take in part of that weight."]}, "run_times": {"this_property": ["Our DFT code, r²SCAN+rVV10 single point with density of states (28 atoms, 36 k-points, 245-point k-mesh for the density of states): 4.2 min on 16 vCPUs (Intel Xeon)."]}}